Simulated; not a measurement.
{"material": "Pt3Ge2", "structure_type": "space group Cmcm", "space_group": "Cmcm (63)", "method": "Plane-wave PAW DFT, on a perfect, fully ordered crystal. r²SCAN, PBEsol and RPBE each relaxed it at 0 K within its space group, and searched its primitive cell for a lower electronic or magnetic state. Each keeps its own lattice. The main method is r²SCAN, whose lattice and moments any further method takes, with no such search. Spin–orbit coupling is left out unless it's named. The values are thermal means at 295 K over the interpolated bands' Fermi surface, of both spins. ρλ is the resistivity times the mean free path if every state has the same path, and at equal specularity and reflection a lower one usually means that walls and grain boundaries cost less. Its mean is that of the mean conductivity. The ballistic conductance is per area of the named plane. Sheets are counted in the double-zone scheme where the space group sticks bands together. These values have no lab check of their own.", "conventional_cell_by_method": {"r²SCAN": {"a_A": 3.4877, "b_A": 12.2239, "c_A": 7.5959}, "PBEsol": {"a_A": 3.4763, "b_A": 12.1347, "c_A": 7.5814}, "RPBE": {"a_A": 3.5626, "b_A": 12.3889, "c_A": 7.6925}}, "primitive_cell_in_r²SCAN": {"vectors_A": [[1.7439, -6.1119, 0.0], [1.7439, 6.1119, 0.0], [0.0, 0.0, 7.5959]], "fractional_sites": [["Pt", 0.5347, 0.4653, 0.25], ["Pt", 0.4653, 0.5347, 0.75], ["Pt", 0.6601, 0.3399, 0.5588], ["Pt", 0.3399, 0.6601, 0.0588], ["Pt", 0.6601, 0.3399, 0.9412], ["Pt", 0.3399, 0.6601, 0.4412], ["Ge", 0.0, 0.0, 0.0], ["Ge", 0.0, 0.0, 0.5], ["Ge", 0.7435, 0.2565, 0.25], ["Ge", 0.2565, 0.7435, 0.75]]}, "doubts": ["Some of these results are doubtful; see the notes after them."], "by_method": {"r²SCAN": {"rho_lambda_1e-16_ohm_m2": {"along a": 9.17, "along b": 16.6, "along c": 16.4, "mean": 13.0}, "ballistic_conductance_1e15_S_m2": {"(001)": 0.518, "(100)": 0.737, "(010)": 0.494, "(110)": 0.718, "(101)": 0.691, "(011)": 0.509, "(111)": 0.679, "mean over all planes": 0.576}, "area_of_both_spins_per_A2": 23.5, "mean_speed_1e5_m_s": 7.49, "states_per_eV_and_atom": 0.351}, "PBEsol": {"rho_lambda_1e-16_ohm_m2": {"along a": 9.0, "along b": 16.8, "along c": 16.5, "mean": 13.0}, "ballistic_conductance_1e15_S_m2": {"(001)": 0.519, "(100)": 0.747, "(010)": 0.492, "(110)": 0.726, "(101)": 0.7, "(011)": 0.507, "(111)": 0.687, "mean over all planes": 0.578}, "area_of_both_spins_per_A2": 23.6, "mean_speed_1e5_m_s": 7.09, "states_per_eV_and_atom": 0.369}, "RPBE": {"rho_lambda_1e-16_ohm_m2": {"along a": 9.56, "along b": 18.5, "along c": 16.3, "mean": 13.6}, "ballistic_conductance_1e15_S_m2": {"(001)": 0.509, "(100)": 0.702, "(010)": 0.453, "(110)": 0.683, "(101)": 0.661, "(011)": 0.49, "(111)": 0.649, "mean over all planes": 0.55}, "area_of_both_spins_per_A2": 22.4, "mean_speed_1e5_m_s": 6.82, "states_per_eV_and_atom": 0.39}, "r²SCAN with spin–orbit coupling": {"rho_lambda_1e-16_ohm_m2": {"along a": 9.72, "along b": 17.8, "along c": 17.5, "mean": 13.9}, "ballistic_conductance_1e15_S_m2": {"(001)": 0.484, "(100)": 0.693, "(010)": 0.46, "(110)": 0.674, "(101)": 0.65, "(011)": 0.478, "(111)": 0.639, "mean over all planes": 0.541}, "area_of_both_spins_per_A2": 22.0, "mean_speed_1e5_m_s": 6.81, "states_per_eV_and_atom": 0.363}, "LAK": {"rho_lambda_1e-16_ohm_m2": {"along a": 9.28, "along b": 15.9, "along c": 16.5, "mean": 13.0}, "ballistic_conductance_1e15_S_m2": {"(001)": 0.517, "(100)": 0.735, "(010)": 0.506, "(110)": 0.716, "(101)": 0.689, "(011)": 0.515, "(111)": 0.677, "mean over all planes": 0.578}, "area_of_both_spins_per_A2": 23.6, "mean_speed_1e5_m_s": 7.69, "states_per_eV_and_atom": 0.342}, "TASK": {"rho_lambda_1e-16_ohm_m2": {"along a": 9.28, "along b": 16.2, "along c": 16.4, "mean": 13.0}, "ballistic_conductance_1e15_S_m2": {"(001)": 0.518, "(100)": 0.731, "(010)": 0.499, "(110)": 0.712, "(101)": 0.686, "(011)": 0.513, "(111)": 0.675, "mean over all planes": 0.576}, "area_of_both_spins_per_A2": 23.5, "mean_speed_1e5_m_s": 8.11, "states_per_eV_and_atom": 0.321}, "HSE06": {"rho_lambda_1e-16_ohm_m2": {"along a": 9.08, "along b": 16.4, "along c": 16.7, "mean": 13.0}, "ballistic_conductance_1e15_S_m2": {"(001)": 0.515, "(100)": 0.741, "(010)": 0.498, "(110)": 0.722, "(101)": 0.694, "(011)": 0.507, "(111)": 0.682, "mean over all planes": 0.578}, "area_of_both_spins_per_A2": 23.6, "mean_speed_1e5_m_s": 8.89, "states_per_eV_and_atom": 0.292}}, "mean_rho_lambda": {"range_across_methods_as_percent_of_their_mean": 6.9, "over_copper's_in_the_same_functional": {"r²SCAN": 1.98, "PBEsol": 1.99, "RPBE": 1.97, "r²SCAN with spin–orbit coupling": 2.11, "LAK": 1.97, "TASK": 1.98, "HSE06": 1.97}}, "sheets_in_r²SCAN_at_0_K_with_at_least_1_percent_of_the_area": [{"copies": 1, "form": "open", "percent_of_the_area": 54.0, "mean_speed_1e5_m_s": 7.78}, {"copies": 1, "form": "open", "percent_of_the_area": 39.0, "mean_speed_1e5_m_s": 7.48}, {"copies": 2, "form": "closed, around electrons", "percent_of_the_area": 5.2, "mean_speed_1e5_m_s": 4.64}, {"copies": 2, "form": "closed, around holes", "percent_of_the_area": 2.4, "mean_speed_1e5_m_s": 6.65}], "percent_of_the_projected_states_within_0.1_eV_of_the_Fermi_level_in_r²SCAN": {"Pt s": 6, "Pt p": 3, "Pt d": 52, "Ge s": 9, "Ge p": 30}, "notes_on_the_results": {"doubts": ["Its lattice has imaginary harmonic phonons at 295 K in r²SCAN, PBEsol, RPBE and r²SCAN with spin–orbit coupling, of up to 6.3i meV. Whether the real crystal keeps this structure wasn't calculated."]}, "run_times": ["r²SCAN relaxation of the crystal, with a search for lower electronic states, in the DFT code (10 atoms): 553 s on 32 vCPUs (Intel Xeon).", "PBEsol relaxation of the crystal, with a search for lower electronic states, in the DFT code (10 atoms): 113 s on 32 vCPUs (AMD EPYC).", "RPBE relaxation of the crystal, with a search for lower electronic states, in the DFT code (10 atoms): 142 s on 32 vCPUs (AMD EPYC).", "r²SCAN Fermi surface, in the DFT code (10 atoms): 150 s on 16 vCPUs (Intel Xeon 6975P-C).", "PBEsol Fermi surface, in the DFT code (10 atoms): 43 s on 16 vCPUs (Intel Xeon 6975P-C).", "RPBE Fermi surface, in the DFT code (10 atoms): 35 s on 16 vCPUs (Intel Xeon 6975P-C).", "r²SCAN with spin–orbit coupling Fermi surface, in the DFT code (10 atoms): 162 s on 16 vCPUs (AMD EPYC).", "LAK Fermi surface, in the DFT code (10 atoms): 78 s on 16 vCPUs (AMD EPYC 9755).", "TASK Fermi surface, in the DFT code (10 atoms): 65 s on 16 vCPUs (Intel Xeon 6975P-C).", "HSE06 Fermi surface, in the DFT code (10 atoms): 149 s on 16 vCPUs (Intel Xeon 6975P-C)."]}